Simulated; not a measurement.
{"reaction": "Ta((CH3)3CN)(N(CH3)2)3 + N2H4 → Ta((CH3)3CN)(N(CH3)2)2(NH2NH) + HN(CH3)2", "what": "Protolysis in the gas: the NH2NH of N2H4 takes the place of N(CH3)2 on Ta, and that leaves with its H.", "abbreviations": {"(CH3)3CN": "tert-butylimido, bound by N"}, "about": "One reaction of two uncharged molecules in the gas. The first is a precursor for atomic layer or chemical vapour deposition, a fragment of one or the product of its earlier exchanges, and the other a co-reactant, etchant, by-product or radical that it may meet. Such reactions run where doses overlap, and are only analogues of those on a surface. The reaction was listed by rule, so the same pair may react faster in another way, and its molecules may never have been made. Each is taken as a monomer, though some, such as BH3 and many of Al's, dimerise. Formulas show which atoms are joined, and no multiple bonds.", "method": {"program": "PySCF 2.15.1, in Gaussian basis sets with density fitting. Elements beyond Kr have scalar-relativistic core potentials, and lighter ones no relativity.", "search": "The learned potential OrbMol-v2 searched each molecule's shapes, conformers and spins. It sought the path from random guesses with the bonds half made, and by drawing the free molecules together, and followed each saddle down on both sides. Isomers of one complex are taken to interconvert freely.", "structures": "The lowest few forms of each molecule and the lowest path's saddles were relaxed in ωB97X-D3(BJ), in def2-TZVP with def2-SVP on C and H. So were that path's intermediates, and the reactants' complex and the deepest one where the potential binds them by over 34 kJ/mol, in one whole spin. That functional also gave the harmonic vibrations (by finite differences), the dipoles, the Mayer bond orders and the Hirshfeld charges, whose free atoms are spherical, spin-restricted Hartree–Fock ones.", "energies": "Single points on those structures in def2-TZVPD, with no counterpoise correction. ωB97M-V is the main method, and each molecule has the spin that is lowest in it. Open shells are unrestricted, and so is a singlet saddle, pair's complex or molecule with a partly filled d shell, where ωB97X-D3(BJ) finds that lower. Those states were tested for stability only in that functional, from which the others start. The d⁰ molecules of Cr, Ru and Os were tested too, unless a doubt says otherwise, but are taken as open shells only where all four functionals prefer that by 8 kJ/mol or more, since exact exchange favours it. Other singlet molecules are restricted and untested. r²SCAN has no exact exchange, and usually puts barriers too low. Spin–orbit coupling is left out, but for the levels of free O, OH and halogen atoms, which are from separate first-order PBE0 runs in our DFT code.", "thermal_terms": "Ideal gases at 1 bar, of rigid rotors with unscaled harmonic vibrations, each in one conformer. The entropy of modes under about 100 cm⁻¹ is damped by Grimme's formula. All the methods share these terms.", "rates": "Transition-state theory from the free reactants over each saddle, with Eckart's tunnelling. That is in series with their meeting, as hard spheres 5 Å across, and with the products' parting, by detailed balance with such a meeting (or for a single product, with its falling apart at kT/h). They're forward rates, in the limit of high pressure, with any complex in a steady state. An error of 10 kJ/mol changes one eightfold at 300 °C. The shared entropies' error can be tenfold too, and isn't in the spread."}, "known_errors": ["Against measurements on small molecules, ωB97M-V missed three of our five marks. Its reaction enthalpies are off by 7 kJ/mol on average (8%) in 27 cases with no transition metal, which passed, and by 20 (24%) in 14 with one, which missed. Its 16 rates of abstraction are off threefold on average, which passed. Its 12 other rates are off twentyfold, and their changes between like cases by 106%, which missed. The worst are its only two of transition metals: Ti(NMe2)4 with NH3 is ten million times too slow, for no known reason, and Fe(CO)4 with H2, which changes spin, 20,000 times too fast. Its 20 activation energies are off by 7 kJ/mol (42%), which missed. In that order CCSD(T), which lacks that Ti case, is off by 6%, 16%, elevenfold, eightfold and 21%. Four more cases have no calculated rate. Nearly all the rates are of silanes and germanes, and none is of Mo, W, Ru, Rh or Ir, nor of an exchange between centres, a silylation, an addition to an oxo or a transfer of O.", "In 47 random cases with a rate, most of them small, a separate search from other random starts gave one over ten times higher in 1 (2%), by 300,000 times, and over ten times lower in 2.", "DFT refines only the potential's lowest saddle for a stage, unless that fails. "], "molecules": {"Ta((CH3)3CN)(N(CH3)2)3": {"spin": "singlet", "reacting_bonds": ["Ta–N 2.00 Å, order 1.06"], "charges_e": ["Ta +0.67"], "dipole_D": 1.52, "symmetry_number": 3}, "N2H4": {"spin": "singlet", "reacting_bonds": ["H–N 1.02 Å, order 0.99"], "dipole_D": 2.04, "symmetry_number": 2}, "Ta((CH3)3CN)(N(CH3)2)2(NH2NH)": {"spin": "singlet", "reacting_bonds": ["Ta–N 2.00 Å, order 0.96; summed over that group's 2 donor atoms, 1.18"], "charges_e": ["Ta +0.65"], "dipole_D": 3.37, "symmetry_number": 1}, "HN(CH3)2": {"spin": "singlet", "reacting_bonds": ["H–N 1.01 Å, order 0.98"], "dipole_D": 1.07, "symmetry_number": 1}}, "reaction_enthalpy_at_298_K_kJ_mol": {"ωB97M-V": -25.2, "PW6B95-D3(BJ)": -23.4, "PBE0-D3(BJ)": -21.9, "r²SCAN-D4": -24.1, "range": "3.3 kJ/mol, 14% of their mean size", "signs": "agree"}, "of_which_zero_point_kJ_mol": 1.4, "reaction_entropy_at_298_K_J_mol_K": 8.6, "ωB97M-V_reaction_free_energy_at_1_bar_kJ_mol": {"100 °C": -28.7, "200 °C": -30.0, "300 °C": -31.5, "400 °C": -33.0}, "paths": [{"whole_spin": "singlet", "tries": 224, "path": "The lowest found. A lower one may exist.", "stages": [{"saddle_between": "the reactants' complex and the products' complex, by descents on the potential, whose saddle is like this one", "imaginary_mode_cm-1": "1044i", "enthalpy_over_the_free_reactants_at_298_K_kJ_mol": {"ωB97M-V": 3.5, "PW6B95-D3(BJ)": 6.9, "PBE0-D3(BJ)": 2.0, "r²SCAN-D4": -3.7, "range": "10.6 kJ/mol, of values near zero", "signs": "differ"}, "of_which_zero_point_kJ_mol": -2.8, "entropy_at_298_K_J_mol_K": -189.4, "parting": ["Ta–N 2.26 Å, order 0.55", "H–N 1.19 Å, order 0.57"], "forming": ["Ta–N 2.28 Å, order 0.51; summed over that group's 2 donor atoms, 0.73", "H–N 1.40 Å, order 0.35"], "charge_on_the_first_reactants_atoms_e": -0.16, "structure_Å": "Ta 0.00 0.00 0.00; C -0.47 3.55 -1.87; H -0.66 4.63 -1.99; H 0.56 3.34 -2.22; H -1.17 3.00 -2.52; C -0.63 3.11 -0.41; C 0.35 3.90 0.48; H 1.39 3.70 0.16; H 0.16 4.99 0.40; H 0.25 3.59 1.53; C -2.08 3.37 0.05; H -2.78 2.79 -0.57; H -2.20 3.06 1.10; H -2.34 4.44 -0.03; N -0.34 1.71 -0.29; C 2.39 -1.66 -0.80; H 2.60 -2.02 -1.83; H 1.72 -2.39 -0.33; H 3.35 -1.67 -0.24; N 1.80 -0.33 -0.81; C 2.66 0.64 -1.46; H 3.64 0.71 -0.94; H 2.20 1.63 -1.45; H 2.87 0.36 -2.51; C 1.41 -0.89 2.61; H 1.80 -1.61 1.87; H 0.98 -1.47 3.45; H 2.28 -0.34 3.01; N 0.45 0.00 2.00; C -0.07 0.96 2.96; H 0.74 1.60 3.38; H -0.55 0.46 3.83; H -0.81 1.61 2.49; C -1.75 0.06 -2.66; H -2.44 -0.45 -3.36; H -1.00 0.60 -3.26; H -2.32 0.81 -2.09; N -1.13 -0.89 -1.74; C -0.51 -1.98 -2.48; H 0.32 -1.62 -3.12; H -1.24 -2.49 -3.15; H -0.10 -2.74 -1.80; N -1.90 -1.13 0.56; H -1.95 -1.16 -0.63; H -2.67 -1.11 1.21; N -0.94 -2.17 0.82; H -1.27 -3.08 0.53; H -0.68 -2.17 1.80"}], "lowest_complexes_found": [{"what": "the products' complex", "enthalpy_over_the_free_reactants_at_298_K_kJ_mol": {"ωB97M-V": -73.6, "PW6B95-D3(BJ)": -68.3, "PBE0-D3(BJ)": -63.5, "r²SCAN-D4": -69.3, "range": "10.1 kJ/mol, 15% of their mean size", "signs": "agree"}, "entropy_at_298_K_J_mol_K": -186.4, "parting": ["Ta–N 2.44 Å, order 0.27", "H–N 2.74 Å, order 0.00"], "forming": ["Ta–N 2.09 Å, order 0.87; summed over that group's 2 donor atoms, 1.20", "H–N 1.02 Å, order 0.95"], "charge_on_the_first_reactants_atoms_e": -0.05}, {"what": "the reactants' complex", "enthalpy_over_the_free_reactants_at_298_K_kJ_mol": {"ωB97M-V": -45.3, "PW6B95-D3(BJ)": -39.5, "PBE0-D3(BJ)": -44.0, "r²SCAN-D4": -46.6, "range": "7.1 kJ/mol, 16% of their mean size", "signs": "agree"}, "entropy_at_298_K_J_mol_K": -166.5, "parting": ["Ta–N 2.04 Å, order 0.95", "H–N 1.02 Å, order 0.98"], "forming": ["Ta–N 2.45 Å, order 0.32; summed over that group's 2 donor atoms, 0.34", "H–N 2.14 Å, order 0.02"], "charge_on_the_first_reactants_atoms_e": -0.18}]}], "rates": {"°C": [100, 200, 300, 400], "log10_rate_constant_cm3_per_molecule_and_s": {"ωB97M-V": [-16.5, -16.3, -16.1, -15.9], "PW6B95-D3(BJ)": [-17.0, -16.6, -16.4, -16.1], "PBE0-D3(BJ)": [-16.3, -16.1, -15.9, -15.8], "r²SCAN-D4": [-15.8, -15.7, -15.6, -15.4], "range": [1.2, 0.9, 0.8, 0.7]}, "ωB97M-V_log10_chance_per_collision": [-7.1, -6.9, -6.8, -6.6], "ωB97M-V_limited_at_300_°C_by": "a saddle", "ωB97M-V_tunnelling_factor_at_the_highest_saddle": [1.8, 1.5, 1.3, 1.2]}, "run_times": ["search over shapes, conformers and spins, with the learned potential OrbMol-v2, 2 runs (38 to 42 atoms): 157 to 234 s each on 16 vCPUs (AMD EPYC, Intel Xeon).", "ωB97X-D3(BJ) relaxations and vibrations, and single points in four functionals, in PySCF, 2 runs (38 to 42 atoms): 3,791 to 6,239 s each on 32 vCPUs (AMD EPYC).", "search over shapes, conformers and spins, with the learned potential OrbMol-v2, 2 runs (6 to 10 atoms): 16 to 25 s each on 4 vCPUs (AMD EPYC).", "ωB97X-D3(BJ) relaxations and vibrations, and single points in four functionals, in PySCF, 2 runs (6 to 10 atoms): 35 to 95 s each on 4 vCPUs (AMD EPYC).", "search for a reaction's path, with the learned potential OrbMol-v2 (48 atoms): 4,755 s on 16 vCPUs (AMD EPYC).", "ωB97X-D3(BJ) saddle search and vibrations, and single points in four functionals, in PySCF (48 atoms): 17,626 s on 32 vCPUs (Intel Xeon).", "ωB97X-D3(BJ) relaxation of a complex, its vibrations, and single points in four functionals, in PySCF, 2 runs (48 atoms): 9,481 to 12,617 s each on 32 vCPUs (AMD EPYC).", "search for a reaction's path, with the learned potential OrbMol-v2 (48 atoms): 1,510 s on 32 vCPUs (Intel Xeon)."]}